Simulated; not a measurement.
{"formula": "Gd5As2O10Br", "space_group": "C2/m", "property": "effective masses", "method": {"name": "r²SCAN without spin–orbit coupling or phonons, as the bare bands' conductivity masses, averaged over each edge's carriers at 300 K", "program": "The DFT code and BoltzTraP2 26.3.1", "known_error": "We have no test on magnets or on bands as narrow as its holes', whose masses depend strongly on the functional, and whose real carriers often hop as small polarons."}, "notes": ["A carrier's mass is the harmonic mean over directions.", "The distance to the next band is the least at one k-point, among the states within 0.1 eV of the edge.", "Spin–orbit coupling on its heavy atoms can change the masses markedly.", "The moments are held in their order, which a real crystal may have lost at 300 K. Another order, even of nearly the same energy, can halve or double a heavy mass.", "The remaining notes are on the crystal's structure and ground state.", "The gap in r²SCAN is typically 20 to 30% too narrow, by our tests.", "r²SCAN can choose the wrong magnetic order, or give one to a crystal that really has none."], "caution": "Some of these results are doubtful; see the notes after them.", "values": {"electron_mass_mₑ": 2.4, "electron_masses_by_direction_mₑ": {"along b": 1.6, "at 15° from the normal to the ab plane": 1.9, "at 15° from a": 7.9}, "electron_density_of_states_mass_mₑ": 2.1, "effective_density_of_conduction_states_at_300_K_per_cm3": 7.6e+19, "distance_to_the_next_conduction_band_of_its_spin_eV": 0.05, "hole_mass_mₑ": 7.2, "hole_masses_by_direction_mₑ": {"at 17° from a": 4.5, "at 17° from the normal to the ab plane": 8.1, "along b": 13}, "hole_density_of_states_mass_mₑ": 11, "effective_density_of_valence_states_at_300_K_per_cm3": 9.7e+20, "distance_to_the_next_valence_band_of_its_spin_eV": 0.0}, "structure": {"cell": {"a": 12.191, "b": 5.601, "c": 8.902, "beta": 116.11}, "sites": [["Gd", "2a", 0, 0, 0], ["Gd", "4i", 0.2554, 0, 0.877], ["Gd", "4i", 0.4995, 0, 0.7095], ["As", "4i", 0.217, 0, 0.3907], ["O", "4i", 0.3637, 0, 0.4002], ["O", "8j", 0.1197, 0.2533, 0.9135], ["O", "8j", 0.1424, 0.2362, 0.2427], ["Br", "2c", 0, 0, 0.5]], "relaxed_in": "r²SCAN", "starting_structure": "a guess, made by putting other elements into another crystal's structure, and relaxing or resizing it with learned potentials"}, "ground_state": {"method": "r²SCAN", "program": "dft", "energy_above_hull_meV_per_atom": 0, "magnetic_order": "antiferromagnetic"}, "notes_on_the_results": {"notes": ["HSE06 puts a band edge in another valley, so the masses may differ from these.", "The magnetic cell is twice as large as the crystal's primitive cell. That folds the bands, so the next band can be the same one, brought from another wavevector."]}, "run_times": {"this_property": ["r²SCAN single point with band energies, 10 runs (36 atoms, 98 k-points, spin-polarised): from 28 s (bands at 1 k-point) to 2.4 min (bands at 160 k-points) on 16 vCPUs (AMD EPYC), summing to 16 min.", "BoltzTraP2, band interpolation and Boltzmann transport (36 atoms, 18 bands, 522 irreducible k-points): 7 s on 4 vCPUs (AMD EPYC).", "Together these used 4.2 vCPU-hours."]}}